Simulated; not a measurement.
{"reaction": "Al(C2H5)3 + OH → Al(CH3CH)(C2H5)2 + H2O", "what": "Abstraction in the gas: OH takes H from C.", "about": "One reaction of two uncharged molecules in the gas. The first is a precursor for atomic layer or chemical vapour deposition, a fragment of one or the product of its earlier exchanges, and the other a co-reactant, etchant, by-product or radical that it may meet. Such reactions run where doses overlap, and are only analogues of those on a surface. The reaction was listed by rule, so the same pair may react faster in another way, and its molecules may never have been made. Each is taken as a monomer, though some, such as BH3 and many of Al's, dimerise. Formulas show which atoms are joined, and no multiple bonds.", "method": {"program": "PySCF 2.15.1, in Gaussian basis sets with density fitting. Elements beyond Kr have scalar-relativistic core potentials, and lighter ones no relativity.", "search": "The learned potential OrbMol-v2 searched each molecule's shapes, conformers and spins. It sought the path from random guesses with the bonds half made, and by drawing the free molecules together, and followed each saddle down on both sides. Isomers of one complex are taken to interconvert freely.", "structures": "The lowest few forms of each molecule and the lowest path's saddles were relaxed in ωB97X-D3(BJ), in def2-TZVP with def2-SVP on C and H. So were that path's intermediates, and the reactants' complex and the deepest one where the potential binds them by over 34 kJ/mol, in one whole spin. That functional also gave the harmonic vibrations (by finite differences), the dipoles, the Mayer bond orders and the Hirshfeld charges, whose free atoms are spherical, spin-restricted Hartree–Fock ones.", "energies": "Single points on those structures in def2-TZVPD, with no counterpoise correction. ωB97M-V is the main method, and each molecule has the spin that is lowest in it. Open shells are unrestricted, and so is a singlet saddle, pair's complex or molecule with a partly filled d shell, where ωB97X-D3(BJ) finds that lower. Those states were tested for stability only in that functional, from which the others start. The d⁰ molecules of Cr, Ru and Os were tested too, unless a doubt says otherwise, but are taken as open shells only where all four functionals prefer that by 8 kJ/mol or more, since exact exchange favours it. Other singlet molecules are restricted and untested. r²SCAN has no exact exchange, and usually puts barriers too low. Spin–orbit coupling is left out, but for the levels of free O, OH and halogen atoms, which are from separate first-order PBE0 runs in our DFT code.", "CCSD(T)": "On restricted Hartree–Fock orbitals with a frozen core, in def2-TZVPP, plus MP2's change on going to def2-QZVPP. It isn't extrapolated to a complete basis. Transition metals' outer s and p shells, and the d shells of Ga to Br and In to I, are correlated in these valence bases with no counterpoise correction, which overbinds their saddles and complexes (by up to 26 kJ/mol, or 39%, in a few tests in MP2).", "thermal_terms": "Ideal gases at 1 bar, of rigid rotors with unscaled harmonic vibrations, each in one conformer. The entropy of modes under about 100 cm⁻¹ is damped by Grimme's formula. All the methods share these terms.", "rates": "Transition-state theory from the free reactants over each saddle, with Eckart's tunnelling. That is in series with their meeting, as hard spheres 5 Å across, and with the products' parting, by detailed balance with such a meeting (or for a single product, with its falling apart at kT/h). They're forward rates, in the limit of high pressure, with any complex in a steady state. An error of 10 kJ/mol changes one eightfold at 300 °C. The shared entropies' error can be tenfold too, and isn't in the spread."}, "known_errors": ["Against measurements on small molecules, ωB97M-V missed three of our five marks. Its reaction enthalpies are off by 7 kJ/mol on average (8%) in 27 cases with no transition metal, which passed, and by 20 (24%) in 14 with one, which missed. Its 16 rates of abstraction are off threefold on average, which passed. Its 12 other rates are off twentyfold, and their changes between like cases by 106%, which missed. The worst are its only two of transition metals: Ti(NMe2)4 with NH3 is ten million times too slow, for no known reason, and Fe(CO)4 with H2, which changes spin, 20,000 times too fast. Its 20 activation energies are off by 7 kJ/mol (42%), which missed. In that order CCSD(T), which lacks that Ti case, is off by 6%, 16%, elevenfold, eightfold and 21%. Four more cases have no calculated rate. Nearly all the rates are of silanes and germanes, and none is of Mo, W, Ru, Rh or Ir, nor of an exchange between centres, a silylation, an addition to an oxo or a transfer of O.", "In 47 random cases with a rate, most of them small, a separate search from other random starts gave one over ten times higher in 1 (2%), by 300,000 times, and over ten times lower in 2.", "DFT refines only the potential's lowest saddle for a stage, unless that fails. "], "molecules": {"Al(C2H5)3": {"spin": "singlet", "reacting_bonds": ["C–H 1.11 Å, order 0.90"], "charges_e": ["Al +0.57", "C -0.26"], "dipole_D": 0.0, "symmetry_number": 3}, "OH": {"spin": "doublet", "dipole_D": 1.75, "symmetry_number": 1}, "Al(CH3CH)(C2H5)2": {"spin": "doublet", "charges_e": ["Al +0.53"], "dipole_D": 0.62, "symmetry_number": 1}, "H2O": {"spin": "singlet", "reacting_bonds": ["O–H 0.96 Å, order 1.00"], "dipole_D": 2.05, "symmetry_number": 2}}, "reaction_enthalpy_at_298_K_kJ_mol": {"ωB97M-V": -103.8, "PW6B95-D3(BJ)": -105.0, "PBE0-D3(BJ)": -105.4, "r²SCAN-D4": -111.7, "CCSD(T)": -108.6, "range": "7.9 kJ/mol, 7% of their mean size", "signs": "agree"}, "of_which_zero_point_kJ_mol": 0.7, "reaction_entropy_at_298_K_J_mol_K": 15.1, "ωB97M-V_reaction_free_energy_at_1_bar_kJ_mol": {"100 °C": -109.6, "200 °C": -111.3, "300 °C": -113.0, "400 °C": -114.7}, "paths": [{"whole_spin": "doublet", "tries": 224, "path": "The lowest found. A lower one may exist.", "stages": [{"saddle_between": "the reactants' complex and the products' complex, by descents on the potential, whose saddle is like this one", "imaginary_mode_cm-1": "1116i", "enthalpy_over_the_free_reactants_at_298_K_kJ_mol": {"ωB97M-V": -132.5, "PW6B95-D3(BJ)": -136.7, "PBE0-D3(BJ)": -144.6, "r²SCAN-D4": -161.7, "range": "29.2 kJ/mol, 20% of their mean size", "signs": "agree"}, "of_which_zero_point_kJ_mol": 0.4, "entropy_at_298_K_J_mol_K": -143.7, "parting": ["C–H 1.46 Å, order 0.40"], "forming": ["O–H 1.21 Å, order 0.47"], "other_bonds_between_the_two": ["Al–O 1.91 Å, order 0.65"], "charge_on_the_first_reactants_atoms_e": 0.1, "spin_on_them": 0.94, "structure_Å": "Al 0.00 0.00 0.00; C 1.40 -0.03 1.37; H 1.58 -1.07 1.70; H 2.35 0.30 0.92; C 1.06 0.85 2.58; H 1.86 0.85 3.35; H 0.14 0.53 3.08; H 0.91 1.91 2.29; C -0.44 1.59 -1.07; H 0.48 1.97 -1.54; H -0.77 2.39 -0.39; C -1.51 1.36 -2.15; H -2.46 1.00 -1.71; H -1.75 2.27 -2.72; H -1.20 0.60 -2.89; C -1.73 -0.98 0.67; H -2.71 -0.58 0.38; H -0.94 -1.55 -0.42; C -1.77 -1.75 1.96; H -2.49 -2.59 1.91; H -0.79 -2.15 2.25; H -2.13 -1.11 2.79; O 0.05 -1.55 -1.11; H -0.17 -1.45 -2.04"}], "lowest_complexes_found": [{"what": "the reactants' complex", "enthalpy_over_the_free_reactants_at_298_K_kJ_mol": {"ωB97M-V": -257.8, "PW6B95-D3(BJ)": -264.4, "PBE0-D3(BJ)": -257.7, "r²SCAN-D4": -277.1, "range": "19.4 kJ/mol, 7% of their mean size", "signs": "agree"}, "entropy_at_298_K_J_mol_K": -124.4, "parting": ["C–H 1.10 Å, order 0.93"], "forming": ["O–H 3.04 Å, order 0.00"], "other_bonds_between_the_two": ["Al–O 1.73 Å, order 1.17"], "charge_on_the_first_reactants_atoms_e": 0.27, "spin_on_them": 0.97}]}], "rates": {"°C": [100, 200, 300, 400], "log10_rate_constant_cm3_per_molecule_and_s": {"ωB97M-V": [-9.2, -9.2, -9.1, -9.1], "PW6B95-D3(BJ)": [-9.2, -9.2, -9.1, -9.1], "PBE0-D3(BJ)": [-9.2, -9.2, -9.1, -9.1], "r²SCAN-D4": [-9.2, -9.2, -9.1, -9.1], "range": [0.0, 0.0, 0.0, 0.0]}, "ωB97M-V_log10_chance_per_collision": [0.0, 0.0, 0.0, 0.0], "ωB97M-V_limited_at_300_°C_by": "the reactants' meeting, so this is only a ceiling, and the need to line up can make the real rate far lower", "ωB97M-V_tunnelling_factor_at_the_highest_saddle": [1.0, 1.0, 1.0, 1.0]}, "doubts": ["Some of these results are doubtful; see the notes after them."], "notes_on_the_results": {"doubts": ["Its highest saddle lies below the free reactants in electronic energy, where transition-state theory overstates the rate. No barrier was sought on the way into the complex before it.", "At 100 °C and 1 bar a complex's free energy in ωB97M-V is 102 kJ/mol under both the free reactants' and the products'. So once collisions have cooled it the pair can be held there, and the products may come far more slowly than this rate, which counts only free reactants."]}, "run_times": ["search over shapes, conformers and spins, with the learned potential OrbMol-v2, 4 runs (2 to 22 atoms): 9 to 98 s each on 4 vCPUs (AMD EPYC, Intel Xeon).", "ωB97X-D3(BJ) relaxations and vibrations, and single points in four functionals, in PySCF, 2 runs (21 to 22 atoms): 856 to 1,574 s each on 8 vCPUs (AMD EPYC).", "ωB97X-D3(BJ) relaxations and vibrations, and single points in four functionals, in PySCF, 2 runs (2 to 3 atoms): 7 to 18 s each on 4 vCPUs (AMD EPYC).", "search for a reaction's path, with the learned potential OrbMol-v2, 2 runs (24 atoms): 689 to 907 s each on 16 vCPUs (AMD EPYC).", "ωB97X-D3(BJ) saddle search and vibrations, and single points in four functionals, in PySCF (24 atoms): 2,724 s on 8 vCPUs (Intel Xeon).", "ωB97X-D3(BJ) relaxation of a complex, its vibrations, and single points in four functionals, in PySCF (24 atoms): 1,726 s on 8 vCPUs (Intel Xeon).", "CCSD(T) in a triple-zeta basis, and MP2 in that and a quadruple-zeta one, in PySCF, 2 runs (21 to 22 atoms): 1,993 to 14,241 s each on 32 vCPUs (AMD EPYC).", "CCSD(T) in a triple-zeta basis, and MP2 in that and a quadruple-zeta one, in PySCF, 2 runs (2 to 3 atoms): 5 s each on 4 vCPUs (AMD EPYC)."]}